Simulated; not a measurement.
{"formula": "Rb2NaCmF6", "space_group": "I4/m", "property": "magnetic ground state among collinear orders", "method": {"name": "r²SCAN", "program": "dft", "known_error": "On compounds of Ce, Yb and the actinides in our tests, it told rightly whether a magnet has a net moment or is an antiferromagnet in 29 of 41, and gave moments to 30 of 43 that have no magnetic order."}, "notes": ["The moments are spins alone, and a site's is that within a sphere whose radius is about 0.4 of its atom's shortest bond.", "The values with spin–orbit coupling rest on a further run, with no atom moved and the spins started along c. All the others leave it out.", "Nearly all the compounds of Cm from which the hull is built are copies of like elements' compounds, so a missing competing phase is likelier than usual.", "The gap of a halide in r²SCAN is typically 25 to 35% too narrow, by our tests.", "With spin–orbit coupling a gap in r²SCAN is usually too narrow, so it needn't be nearer the real one than the gap without."], "caution": "Some of these results are doubtful; see the notes after them.", "structure": {"cell": {"a": 6.299, "c": 9.123}, "sites": [["Rb", "4d", 0, 0.5, 0.25], ["Na", "2a", 0, 0, 0], ["Cm", "2b", 0, 0, 0.5], ["F", "4e", 0, 0, 0.2514], ["F", "8h", 0.2002, 0.3015, 0]], "relaxed_in": "r²SCAN", "starting_structure": "a guess, made by putting other elements into another crystal's structure, with its cell estimated from like compounds, by learned potentials and a fit to DFT's volumes"}, "values": {"magnetic_order": "ferromagnetic", "kind_of_order_is_decided_in_this_method": false, "net_moment_μB_per_formula_unit": 7.0, "magnetisation_T": 0.45, "site_moments_μB": {"Cm": 6.34}, "with_spin_orbit": {"sizes_of_spin_moments_μB": {"Cm": 6.17}, "net_spin_moment_μB_per_formula_unit": 6.83}, "without_it_on_the_same_k_points": {"sizes_of_spin_moments_μB": {"Cm": 6.34}, "net_spin_moment_μB_per_formula_unit": 7.0}, "list_of_orders": [{"order": "spins opposed in none of the Cm–Cm pairs at 6.30 Å and all at 6.38 Å", "energy_meV_per_magnetic_atom": -0.1}, {"order": "parallel spins", "energy_meV_per_magnetic_atom": 0}, {"order": "spins opposed in half of the Cm–Cm pairs at 6.30 Å and half at 6.38 Å", "energy_meV_per_magnetic_atom": 0.0}, {"order": "spins opposed in all of the Cm–Cm pairs at 6.30 Å and half at 6.38 Å", "energy_meV_per_magnetic_atom": 0.1}]}, "ground_state": {"method": "r²SCAN", "program": "dft", "energy_above_hull_meV_per_atom": 40}, "notes_on_the_results": {"notes": ["By their coarse meshes of k-points, the list's energies can be several meV off.", "The lowest orders that were compared lie within 1 meV per magnetic atom of each other, so in this method the crystal would order only below about 10 K, if at all, unless other pairs of spins couple more strongly.", "The magnetic order is undecided, since the lowest states are too close to rank with confidence. One of them has opposed spins and no net moment, and the values are for another.", "This is the lowest state found from four collinear starts. The list's distances and energies, per Cm, are from rougher runs with fewer k-points, on the structure relaxed from parallel spins. With the full k-points, and relaxed only where that promised a gain, the best other state lies within 0.1 meV per Cm of it."]}}